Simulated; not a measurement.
{"formula": "TlSr2ScO5", "space_group": "Ima2", "property": "orbital make-up of the electronic states", "method": {"name": "r²SCAN, with Löwdin's projections of the states", "program": "our DFT code", "known_error": "In our tests on 61 crystals, our DFT code and VASP agreed within 0.05 eV on a centre and 1 point on a share nine times in ten, but another choice of orbitals often changes a share by 10 to 60% of itself, and typically moves a centre by 0.1 eV, or by 0.3 for an early metal's d and 0.7 for a metal's p."}, "notes": ["Our DFT code projects the states on free atoms' orbitals, made orthogonal by Löwdin's method, and our own script averages over energy, so counts and shares are approximate.", "A shell's centre is the mean energy of the middle 80% of its filled states, over all its element's atoms, and its marks are the means around their 10% and 90% points. Its count includes its share of the bonds, so a formally empty shell has one too.", "What a shell has below the lowest energy that is counted, as in the 2s bands of N, O and F, is left out, so its count can be short.", "Energies are from the valence-band top, and states are counted down to −12 eV, or −17 for Tl 6s. A shell may have gaps between its marks, so its centre is a mean and needn't be a level. Weight in a distant band can pull a mark far out, and the centre too.", "The shares of the highest filled and the lowest empty state are means over any states that are degenerate with them. Those within 0.3 eV can differ, since a flatter band nearby can outweigh that state.", "The rest of the states lies in shells that aren't named, such as most elements' outer s, or in no orbital, as between the atoms. Most metals' empty p shells aren't projected on, so their neighbours' counts and shares take in part of that weight.", "The empty d shell of Sr is projected on for the shares, and not for the counts.", "The d shells of Sr and Sc are wide enough to take in part of the neighbours' states, so their weight in the filled states can be too high.", "These states are calculated without spin–orbit coupling, which would split Tl 6p.", "The remaining notes are on the crystal's structure and ground state.", "The gap in r²SCAN is typically 20 to 30% too narrow, by our tests."], "structure": {"cell": {"a": 16.389, "b": 5.889, "c": 5.741}, "sites": [["Tl", "4b", 0.25, 0.0455, 0], ["Sr", "8c", 0.1045, 0.5157, 0.0292], ["Sc", "4a", 0, 0, 0.0363], ["O", "4b", 0.25, 0.0906, 0.6088], ["O", "8c", 0.0107, 0.2468, 0.7853], ["O", "8c", 0.1306, 0.5618, 0.5634]], "relaxed_in": "r²SCAN", "starting_structure": "a guess, made by putting other elements into another crystal's structure, and relaxing or resizing it with learned potentials"}, "values": {"filled_shells": {"Tl 6s": {"electrons_per_atom": 0.9, "centre_eV": -5.49, "lower_mark_eV": -5.8, "upper_mark_eV": -4.8}, "Tl 6p": {"electrons_per_atom": 0.8, "centre_eV": -2.73, "lower_mark_eV": -4.4, "upper_mark_eV": -1.7}, "Sc 3d": {"electrons_per_atom": 1.3, "centre_eV": -2.29, "lower_mark_eV": -3.1, "upper_mark_eV": -1.2}, "O 2p": {"electrons_per_atom": 5.1, "centre_eV": -1.76, "lower_mark_eV": -3.5, "upper_mark_eV": -0.6}}, "shares_within_0.3_eV_of_the_valence_band_top_percent": {"O 2p": 95, "Sr 4d": 3, "Sc 3d": 1, "the rest": 2}, "shares_within_0.3_eV_of_the_conduction_band_bottom_percent": {"O 2p": 37, "Tl 6s": 25, "Sc 3d": 6, "Tl 6p": 2, "Sr 4d": 1, "the rest": 29}, "shares_of_the_highest_filled_state_percent": {"O 2p": 97, "Sr 4d": 1, "the rest": 2}, "shares_of_the_lowest_empty_state_percent": {"O 2p": 35, "Tl 6s": 24, "Sc 3d": 7, "the rest": 34}}, "ground_state": {"method": "r²SCAN", "program": "our DFT code", "energy_above_hull_meV_per_atom": 0, "magnetic_order": "none"}, "run_times": {"this_property": ["Our DFT code, r²SCAN single point with density of states, 2 runs (18 atoms, 5×5×5 k-mesh, 10×10×10 k-mesh for the density of states): 63 to 67 s each on 16 vCPUs (Intel Xeon).", "Of these, the runs added for the analysis of the shells (methods run: r²SCAN) used 18 vCPU-minutes.", "Of these, the runs added for the analysis of the band edges (methods run: r²SCAN) used 17 vCPU-minutes.", "A calculation may also rest on runs that weren't added for it."]}}